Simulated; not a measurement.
{"material": "Pnma YScO₃(110) on Pbcm PbO(100)", "family": "junctions of semiconductors and insulators", "design": {"substrate": "PbO", "film": "YScO3", "fit": 1}, "method": "One abrupt interface between two stoichiometric slabs in vacuum, at 0 K, with the film strained to the substrate. Indices are on the axes of each space group's standard setting. Each crystal was relaxed beforehand in r²SCAN+rVV10 in VASP. The learned potential PET-MAD ranked its faces and endings, and with D3 chose the arrangement, and but for magnetic metals and some other magnets set the film's thinning and inner displacements and each slab's far face, which DFT holds as they are. r²SCAN+rVV10 in our DFT code (PAW, 480 eV, dipole correction) relaxed up to 6 Å on each side of the interface, and the same atoms of each slab alone, for up to three pairs of endings. The values are those of the pair with the highest work of separation less the cost of its two cuts, which is the potential's less what the bare slabs gain in DFT. Band edges are those of the unstrained bulk crystals in HSE06, plus any spin–orbit shift from r²SCAN in VASP, lined up by the atoms' potentials in each slab's middle, and followed to the interface along any field there.", "check_against_measurements": {"summary": "The valence offsets were compared with published measurements on 103 pairs, whatever face was measured, and the conduction offsets on 40, many of them derived from measured gaps. They were 0.91 and 0.93 eV off (root mean square). Half of the valence offsets were within 0.38 eV, but 19 missed by over 1 eV, and the worst by 3.9 eV. Sorted afterwards, those with a face that is said to be made neutral by a partly filled plane, or with a warning of a field, did no better than predicting no change, and those with a gap of over 6 eV were about 1.2 eV off. The work and the dipole are unchecked. About a fifth of the library was added after this comparison: most of its magnets, ordered alloys and semimetals, every crystal of over 24 atoms, and those with Pr, Nd or a noble gas.", "properties": {"valence offset": {"bar": "missed, with a mean error in a change of 0.92 eV, against a bar of 0.35 and 1.76 for predicting no change", "least_change_taken_as_resolved": "0.95 eV"}, "conduction offset": {"bar": "missed, with a mean error in a change of 0.70 eV, against a bar of 0.35 and 1.42 for predicting no change", "least_change_taken_as_resolved": "0.95 eV"}}}, "warnings": ["Nothing tests how far the two crystals would react in time, or whether this interface could be grown. Other faces, endings or oxygen contents can give very different values."], "caution": "Some of these results are doubtful; see the notes after them.", "substrate": {"formula": "PbO", "space_group": "Pbcm", "lattice_lengths_A": [5.915, 5.502, 4.724], "face": "(100)", "cells_in_the_ending": 1, "outer_planes_before_relaxing": "Pb₂, O₂ at 0.6 Å, O₂ at 2.2 Å, Pb₂ at 2.7 Å", "on_the_relaxed_bare_face": "each element's outermost atom lies at a depth of 0.0 Å for Pb and 0.6 Å for O", "hse06_gap_eV": 2.9, "r2scan_rvv10_gap_without_spin_orbit_coupling_eV": 2.45, "spin_orbit_coupling_included": true, "bare_ionisation_energy_eV": 5.44, "bare_electron_affinity_eV": 2.54}, "film": {"formula": "YScO3", "space_group": "Pnma", "lattice_lengths_A": [5.715, 7.888, 5.417], "face": "(110)", "cells_in_the_ending": 1, "outer_planes_before_relaxing": "Y, O₂ at 0.5 Å, O at 0.9 Å, Sc₂ at 1.5 Å (the cut goes through a plane of YO₃, and leaves it partly filled, with O₂)", "on_the_relaxed_bare_face": "each element's outermost atom lies at a depth of 0.0 Å for Y, 0.0 Å for O and 1.1 Å for Sc", "note": "The lattice lengths are the unstrained crystal's, and the bare levels the strained film's.", "hse06_gap_eV": 6.3, "r2scan_rvv10_gap_without_spin_orbit_coupling_eV": 5.03, "spin_orbit_coupling_included": true, "bare_ionisation_energy_eV": 5.96, "bare_electron_affinity_eV": -0.34}, "fit": "1 cell of YScO₃(110) on 2 of PbO(100), with [001] along [010], in 52.0 Å² and 144 atoms; the film is strained by +1.6% and −3.0% in the plane and +0.5% along its normal", "values": {"valence_offset_eV": -0.61, "conduction_offset_eV": 2.8, "work_of_separation_J_per_m2": 0.47, "shortest_distance_across_A": 2.49, "interface_dipole_eV": -0.08, "alignment": "straddling (type I), with the lower conduction edge in PbO and the higher valence edge in PbO"}, "standard_errors": {}, "definitions": {"valence_offset_eV": "The film's valence edge less the substrate's.", "conduction_offset_eV": "The film's conduction edge less the substrate's.", "work_of_separation_J_per_m2": "The energy to part the interface into two relaxed slabs, with the film still strained.", "shortest_distance_across_A": "The shortest distance between an atom of the substrate and one of the film.", "interface_dipole_eV": "How far joining raises the film's levels against the substrate's, from where a common vacuum level puts them."}, "search": ["the learned potential PET-MAD, with D3's dispersion, relaxed 32 placings of 2 pairs of endings, and has a work of separation of 0.54 J/m² for this one", "PbO ends, before relaxing and in one cell of its face, in Pb₂, O₂ at 0.6 Å, O₂ at 2.2 Å, Pb₂ at 2.7 Å", "YScO₃ ends, before relaxing and in one cell of its face, in Y, O₂ at 0.5 Å, O at 0.9 Å, Sc₂ at 1.5 Å (the cut goes through a plane of YO₃, and leaves it partly filled, with O₂)"], "other_endings": ["in the same DFT with YScO₃ ending in O₂, YO at 0.7 Å, Sc₂ at 1.4 Å, YO at 2.1 Å (the cut goes through a plane of YO₃, and leaves it partly filled, with O₂), which ranks 0.14 J/m² behind: valence offset −2.03 eV, conduction offset +1.37 eV, dipole +0.17 eV and work of separation 0.45 J/m², with a bare ionisation energy of 7.63 eV for YScO₃ and O–Pb nearest across (its joined cell's furthest atom, of O, moved 0.61 Å)"], "bonding": "shortest distance across 2.49 Å (Y–O, the film's atom first); contacts within 1.17 times their covalent radii and 0.7 Å of both atoms' shortest: Y–O 1.9 per nm² at 2.49 Å, Sc–Pb 1.9 per nm² at 3.60 Å", "structure": {"cell_A": [[0.0, 5.502, 0.0], [-9.448, 0.0, 0.0], [0.0, 0.0, 56.0]], "symbols": "Pb Pb O O O O Pb Pb Pb Pb O O O O Pb Pb Pb Pb O O O O Pb Pb Pb Pb O O O O Pb Pb Pb Pb O O O O Pb Pb Pb Pb O O O O Pb Pb Pb Pb O O O O Pb Pb Pb Pb O O O O Pb Pb Y O O O Sc Sc O Y O O O O Y O Sc Sc O Y O O O O Y O Sc Sc O Y O O O O Y O Sc Sc O Y O O O O Y O Sc Sc O Y O O O O Y O Sc Sc O Y O O O O Y O Sc Sc O Y O O O O Y O Sc Sc O O O Y", "substrate_atoms": 64, "positions_from_the_learned_potential_A": [[-1.17, 2.79, 7.39], [-3.53, 5.42, 7.39], [-1.17, 4.98, 7.95], [-3.53, 3.23, 7.95], [-3.53, 0.49, 9.54], [-1.17, 2.22, 9.54], [-3.53, 2.67, 10.11], [-1.17, 0.04, 10.1], [-1.18, 2.81, 13.32], [-3.54, 5.44, 13.32], [-1.18, 5.0, 13.89], [-3.54, 3.25, 13.89], [-3.54, 0.5, 15.48], [-1.18, 2.25, 15.48], [-3.54, 2.69, 16.05], [-1.18, 0.06, 16.05], [-1.18, 2.81, 19.23], [-3.54, 5.44, 19.23], [-1.18, 5.0, 19.8], [-3.54, 3.25, 19.8], [-3.54, 0.5, 21.39], [-1.18, 2.25, 21.39], [-3.54, 2.69, 21.96], [-1.18, 0.06, 21.96], [-1.2, 2.99, 25.07], [-3.59, 0.09, 25.19], [-1.2, 5.11, 25.75], [-3.56, 3.41, 25.8], [-3.59, 0.65, 27.35], [-1.18, 2.32, 27.22], [-3.39, 2.83, 27.94], [-1.18, 0.16, 27.89], [-5.89, 2.79, 7.39], [-8.25, 5.42, 7.39], [-5.89, 4.98, 7.95], [-8.25, 3.23, 7.95], [-8.26, 0.49, 9.54], [-5.89, 2.22, 9.54], [-8.25, 2.67, 10.11], [-5.89, 0.04, 10.1], [-5.9, 2.81, 13.32], [-8.27, 5.44, 13.32], [-5.9, 5.0, 13.89], [-8.27, 3.25, 13.89], [-8.27, 0.5, 15.48], [-5.9, 2.25, 15.48], [-8.27, 2.69, 16.05], [-5.9, 0.06, 16.05], [-5.9, 2.81, 19.23], [-8.27, 5.44, 19.23], [-5.9, 5.0, 19.8], [-8.27, 3.25, 19.8], [-8.27, 0.5, 21.39], [-5.9, 2.25, 21.39], [-8.27, 2.69, 21.96], [-5.9, 0.06, 21.96], [-5.92, 2.93, 25.42], [-8.24, 0.12, 25.19], [-5.93, 5.14, 25.71], [-8.31, 3.42, 25.69], [-8.3, 0.71, 27.37], [-5.88, 2.52, 27.77], [-8.52, 2.89, 27.87], [-5.86, 0.21, 28.0], [-7.14, 0.37, 48.61], [-9.08, 1.35, 48.57], [-7.35, 3.78, 48.48], [-5.02, 5.21, 48.14], [-5.56, 3.4, 47.5], [-1.01, 0.57, 47.44], [-6.7, 1.56, 46.88], [-8.55, 3.0, 46.75], [-3.94, 2.51, 46.73], [-2.38, 5.08, 46.31], [-1.11, 2.12, 46.27], [-9.04, 5.19, 46.28], [-4.39, 0.48, 46.14], [-6.31, 4.24, 45.83], [-7.36, 0.44, 45.17], [-2.61, 3.26, 45.35], [-8.35, 2.13, 44.64], [-0.94, 0.53, 44.36], [-5.63, 1.14, 44.32], [-4.03, 4.24, 44.11], [-2.87, 1.55, 44.06], [-1.26, 3.91, 43.84], [-5.98, 3.27, 43.8], [-7.93, 4.88, 43.52], [-8.98, 3.19, 42.94], [-4.26, 0.44, 42.94], [-0.58, 1.48, 42.36], [-2.5, 3.11, 42.05], [-7.25, 2.47, 42.05], [-5.66, 4.88, 41.81], [-4.47, 2.14, 41.75], [-2.9, 5.23, 41.51], [-7.63, 0.35, 41.5], [-0.14, 4.23, 41.21], [-1.16, 0.44, 40.62], [-5.89, 3.19, 40.62], [-2.19, 2.15, 40.02], [-4.14, 0.52, 39.73], [-8.87, 1.15, 39.73], [-7.3, 4.24, 39.49], [-6.11, 1.49, 39.43], [-4.52, 3.9, 39.19], [-9.27, 3.27, 39.18], [-1.74, 4.89, 38.88], [-2.79, 3.19, 38.29], [-7.51, 0.44, 38.29], [-3.83, 1.48, 37.7], [-5.75, 3.11, 37.4], [-1.05, 2.47, 37.39], [-8.92, 4.88, 37.16], [-7.72, 2.14, 37.1], [-6.15, 5.23, 36.86], [-1.44, 0.35, 36.85], [-3.39, 4.23, 36.56], [-4.41, 0.44, 35.97], [-9.14, 3.19, 35.97], [-5.46, 2.13, 35.38], [-7.42, 0.51, 35.12], [-2.69, 1.15, 35.08], [-1.08, 4.31, 34.87], [-9.37, 1.48, 34.8], [-7.77, 3.89, 34.57], [-3.02, 3.28, 34.57], [-5.06, 4.87, 34.28], [-6.05, 3.18, 33.71], [-1.33, 0.5, 33.56], [-7.09, 1.47, 33.09], [-9.0, 3.22, 32.74], [-4.33, 2.43, 32.67], [-2.83, 4.86, 32.68], [-1.56, 2.31, 32.59], [-0.02, 5.24, 32.17], [-4.84, 0.24, 32.2], [-6.72, 4.31, 32.0], [-7.82, 0.61, 31.44], [-2.95, 3.33, 31.5], [-8.39, 2.39, 30.76], [-5.99, 1.07, 30.48], [-4.35, 4.2, 30.44], [-6.25, 3.12, 30.17]], "relaxed_positions_A": [[-1.17, 2.79, 7.39], [-3.53, 5.42, 7.39], [-1.17, 4.98, 7.95], [-3.53, 3.23, 7.95], [-3.53, 0.49, 9.54], [-1.17, 2.22, 9.54], [-3.53, 2.67, 10.11], [-1.17, 0.04, 10.1], [-1.18, 2.81, 13.32], [-3.54, 5.44, 13.32], [-1.18, 5.0, 13.89], [-3.54, 3.25, 13.89], [-3.54, 0.5, 15.48], [-1.18, 2.25, 15.48], [-3.54, 2.69, 16.05], [-1.18, 0.06, 16.05], [-1.18, 2.81, 19.23], [-3.54, 5.44, 19.23], [-1.18, 5.0, 19.8], [-3.54, 3.25, 19.8], [-3.54, 0.5, 21.39], [-1.18, 2.25, 21.39], [-3.54, 2.69, 21.96], [-1.18, 0.06, 21.96], [-1.18, 2.98, 25.05], [-3.6, 0.06, 25.18], [-1.2, 5.11, 25.73], [-3.56, 3.4, 25.81], [-3.59, 0.63, 27.33], [-1.17, 2.3, 27.19], [-3.38, 2.81, 27.93], [-1.16, 0.15, 27.86], [-5.89, 2.79, 7.39], [-8.25, 5.42, 7.39], [-5.89, 4.98, 7.95], [-8.25, 3.23, 7.95], [-8.26, 0.49, 9.54], [-5.89, 2.22, 9.54], [-8.25, 2.67, 10.11], [-5.89, 0.04, 10.1], [-5.9, 2.81, 13.32], [-8.27, 5.44, 13.32], [-5.9, 5.0, 13.89], [-8.27, 3.25, 13.89], [-8.27, 0.5, 15.48], [-5.9, 2.25, 15.48], [-8.27, 2.69, 16.05], [-5.9, 0.06, 16.05], [-5.9, 2.81, 19.23], [-8.27, 5.44, 19.23], [-5.9, 5.0, 19.8], [-8.27, 3.25, 19.8], [-8.27, 0.5, 21.39], [-5.9, 2.25, 21.39], [-8.27, 2.69, 21.96], [-5.9, 0.06, 21.96], [-5.91, 2.91, 25.42], [-8.2, 0.11, 25.17], [-5.93, 5.11, 25.69], [-8.31, 3.41, 25.66], [-8.28, 0.71, 27.34], [-5.86, 2.5, 27.77], [-8.51, 2.88, 27.85], [-5.83, 0.2, 28.03], [-7.14, 0.37, 48.6], [-9.07, 1.35, 48.55], [-7.35, 3.77, 48.46], [-5.01, 5.21, 48.12], [-5.55, 3.4, 47.48], [-1.0, 0.57, 47.42], [-6.69, 1.56, 46.86], [-8.54, 3.0, 46.73], [-3.93, 2.5, 46.71], [-2.38, 5.07, 46.29], [-1.1, 2.12, 46.25], [-9.03, 5.19, 46.26], [-4.38, 0.48, 46.12], [-6.3, 4.24, 45.81], [-7.35, 0.43, 45.15], [-2.61, 3.25, 45.33], [-8.35, 2.13, 44.62], [-0.93, 0.53, 44.34], [-5.62, 1.14, 44.31], [-4.02, 4.24, 44.09], [-2.86, 1.55, 44.04], [-1.25, 3.91, 43.82], [-5.97, 3.26, 43.78], [-7.93, 4.88, 43.5], [-8.98, 3.18, 42.92], [-4.25, 0.44, 42.93], [-0.57, 1.48, 42.34], [-2.49, 3.11, 42.04], [-7.24, 2.47, 42.03], [-5.66, 4.88, 41.79], [-4.46, 2.13, 41.73], [-2.9, 5.23, 41.5], [-7.63, 0.35, 41.48], [-0.13, 4.23, 41.19], [-1.15, 0.44, 40.6], [-5.88, 3.19, 40.6], [-2.18, 2.15, 40.01], [-4.13, 0.52, 39.72], [-8.86, 1.15, 39.71], [-7.3, 4.24, 39.47], [-6.1, 1.49, 39.41], [-4.51, 3.9, 39.17], [-9.27, 3.27, 39.16], [-1.74, 4.89, 38.86], [-2.78, 3.18, 38.27], [-7.5, 0.44, 38.27], [-3.82, 1.48, 37.69], [-5.75, 3.11, 37.38], [-1.05, 2.47, 37.38], [-8.91, 4.88, 37.14], [-7.71, 2.13, 37.08], [-6.15, 5.23, 36.84], [-1.43, 0.35, 36.83], [-3.38, 4.23, 36.54], [-4.41, 0.44, 35.95], [-9.13, 3.19, 35.95], [-5.45, 2.13, 35.36], [-7.41, 0.51, 35.11], [-2.69, 1.15, 35.05], [-1.08, 4.3, 34.84], [-9.37, 1.49, 34.77], [-7.77, 3.89, 34.55], [-3.02, 3.28, 34.54], [-5.07, 4.88, 34.26], [-6.05, 3.18, 33.7], [-1.33, 0.5, 33.54], [-7.08, 1.47, 33.07], [-9.0, 3.22, 32.74], [-4.34, 2.44, 32.63], [-2.85, 4.86, 32.67], [-1.57, 2.32, 32.57], [-0.02, 5.24, 32.15], [-4.85, 0.25, 32.18], [-6.73, 4.31, 31.98], [-7.83, 0.6, 31.42], [-2.95, 3.33, 31.47], [-8.4, 2.38, 30.74], [-5.99, 1.06, 30.43], [-4.36, 4.2, 30.41], [-6.26, 3.12, 30.15]], "largest_force_eV_per_A": 0.017}, "notes_on_the_results": {"warnings": ["YScO₃'s bare levels, and so the dipole, are those of its partly filled plane, and may be far from a real surface's. So may the line-up, where the crystals hardly bond."]}, "run_times": ["structure search with the learned potential PET-MAD and D3 (144 atoms): 320 s on 16 vCPUs (AMD EPYC).", "r²SCAN+rVV10 potentials and edges of a bulk crystal in our DFT code, 2 runs (8 to 20 atoms): 3 to 13 s each on 16 vCPUs (AMD EPYC).", "HSE06 band edges of a bulk crystal in our DFT code (8 atoms): 5 s on 16 vCPUs (AMD EPYC).", "HSE06 band edges of a bulk crystal in our DFT code (20 atoms): 14 s on 60 vCPUs (AMD EPYC).", "r²SCAN+rVV10 relaxation of a slab in our DFT code, 5 runs (64 to 144 atoms): 95 to 955 s each on 16 vCPUs (Intel Xeon).", "r²SCAN+rVV10 single point of a slab in our DFT code, 5 runs (64 to 144 atoms): 22 to 152 s each on 16 vCPUs (AMD EPYC, Intel Xeon)."]}